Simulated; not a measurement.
{"formula": "Fr3IBr2", "space_group": "P-3m1", "property": "effective masses", "method": {"name": "r²SCAN+rVV10 without spin–orbit coupling or phonons, as the bare bands' conductivity masses, averaged over each edge's carriers at 300 K", "program": "The DFT code and BoltzTraP2 26.3.1"}, "notes": ["A carrier's mass is the harmonic mean over directions.", "The distance to the next band is the least at one k-point, among the states within 0.1 eV of the edge.", "Spin–orbit coupling on its heavy atoms can change the masses markedly.", "Spin–orbit coupling splits a degenerate valence top, and can make the holes' density-of-states mass lighter.", "Values are capped at 50 mₑ. A heavier mass is only rough, and the interpolation's noise can make it far too light.", "The remaining notes are on the crystal's structure and ground state.", "Nearly all the compounds of Fr from which the hull is built are copies of like elements' compounds, so a missing competing phase is likelier than usual.", "The gap of a halide in r²SCAN+rVV10 is typically 25 to 35% too narrow, by our tests.", "With spin–orbit coupling a gap in r²SCAN+rVV10 is usually too narrow, so it needn't be nearer the real one than the gap without."], "caution": "Some of these results are doubtful; see the notes after them.", "structure": {"cell": {"a": 5.317, "c": 12.995}, "sites": [["Fr", "1a", 0, 0, 0], ["Fr", "2d", "1/3", "2/3", 0.3169], ["I", "1b", 0, 0, 0.5], ["Br", "2d", "1/3", "2/3", 0.8417]], "relaxed_in": "r²SCAN+rVV10", "starting_structure": "a guess, made by putting other elements into another crystal's structure, with its cell estimated from like compounds, by learned potentials and a fit to DFT's volumes"}, "values": {"electron_mass_mₑ": 0.34, "electron_masses_by_direction_mₑ": {"in the ab plane": 0.34, "along c": 0.33}, "electron_density_of_states_mass_mₑ": 0.33, "effective_density_of_conduction_states_at_300_K_per_cm3": 4.8e+18, "conduction_bottom_at": "Γ", "distance_to_the_next_conduction_band_eV": 1.38, "hole_mass_mₑ": 10, "hole_masses_by_direction_mₑ": {"in the ab plane": 6.8, "along c": "over 50"}, "hole_density_of_states_mass_mₑ": 13, "effective_density_of_valence_states_at_300_K_per_cm3": 1.1e+21, "valence_top_at": "Γ", "distance_to_the_next_valence_band_eV": 0.0}, "ground_state": {"method": "r²SCAN+rVV10", "program": "dft", "energy_above_hull_meV_per_atom": 58, "magnetic_order": "none"}, "notes_on_the_results": {"notes": ["Holes, whose edge lies at Γ: 6.85 mₑ in the ab plane and 170 along c, with a harmonic mean of 10.1. Their density-of-states mass, with all bands and valleys, is 12.6 mₑ. Two bands meet at the edge, to within 5 meV."], "on_the_method": {"known_error": "We have no test on bands as narrow as its holes', whose masses depend strongly on the functional, and whose real carriers often hop as small polarons, while in our tests the electrons' masses of 12 semiconductors were 8% off HSE06's."}}, "run_times": {"this_property": ["r²SCAN+rVV10 single point with band energies, 3 runs (6 atoms, 36 k-points): from 15 s (bands at 22 k-points) to 24 s (bands at 72 k-points) on 4 vCPUs (Intel Xeon), summing to 61 s.", "r²SCAN+rVV10 single point with band energies, 3 runs (6 atoms, 36 k-points): from 20 s (bands at 173 k-points) to 29 s (bands at 320 k-points) on 16 vCPUs (Intel Xeon), summing to 71 s.", "BoltzTraP2, band interpolation and Boltzmann transport (6 atoms, 4 bands, 278 irreducible k-points): 8 s on 4 vCPUs (AMD EPYC).", "Together these used 24 vCPU-minutes."]}}